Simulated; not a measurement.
{"material": "I4₁md NbAs(001) on P6₃/mmc SrIn₂P₂(0001)", "family": "metals on semiconductors and insulators", "design": {"substrate": "SrIn2P2", "film": "NbAs", "fit": 1}, "method": "One abrupt interface between two stoichiometric slabs in vacuum, at 0 K, with the film strained to the substrate. The bulk runs that line the slabs up are on that build too, but HSE06's edges are from an earlier one, and keep the places that they have there against the middle of r²SCAN+rVV10's gap. Indices are on the axes of each space group's standard setting. Each crystal was relaxed beforehand in r²SCAN+rVV10 in VASP. The learned potential PET-MAD ranked its faces and endings, and with D3 chose the arrangement, and but for magnetic metals and some other magnets set the film's thinning and inner displacements and each slab's far face, which DFT holds as they are. On earlier builds of our DFT code (PAW, 480 eV, dipole correction), r²SCAN+rVV10 first relaxed up to 6 Å on each side of the interface, and the same atoms of each slab alone, for up to three pairs of endings. The reported pair is the one that then had the highest work of separation less the cost of its two cuts, which is the potential's less what the bare slabs gain in DFT. The (001) of NbAs is cut with its metal outermost. Wherever its bare slab's outer plane isn't yet wholly of As, the method starts that slab again with its outer bilayer slid and turned over, so that each Nb lies over an atom of As in the next bilayer, and each As over one of Nb. The film is then joined to the substrate again. PET-MAD, with D3, tries 48 placings of the two relaxed slabs as rigid bodies, and r²SCAN+rVV10 relaxes the best. That cell ends 0.60 J/m² below the first, so it's reported, and its positions from the learned potential are that placing's. In the reported joined cell, NbAs's outer plane is wholly of As. The other bare slab is the search's own, and may not be its lowest. Band edges are those of the unstrained bulk crystals in HSE06, plus any spin–orbit shift, lined up by the atoms' potentials in each slab's middle, and followed to the interface along any field there. The spin–orbit shifts of SrIn₂P₂ are from r²SCAN in VASP. For SrIn₂P₂, VASP's first run ended with a residual of over 0.02 in its density, so the shifts are a second's, which left the kinetic energy's density unmixed.", "check_against_measurements": {"summary": "The barriers were compared with published measurements on 249 pairs, whatever face was measured and with a pair's two barriers related by its measured gap, and were 0.45 eV off for electrons and 0.53 for holes (root mean square), with the largest misses on wide gaps. Their differences between two substrates under one metal beat predicting none, though for electrons only narrowly without the gaps of over 5 eV, but those between two metals on one substrate didn't: they were 0.44 eV off against 0.38, though 70% of those measured at 0.2 eV or more had the right sign. The works were compared with those of 62 pairs, mostly from liquid drops on ceramics or glass and then raised by 28% (the median by which the solid metals' calculated surface energies exceed their liquids' measured surface tensions), and were 0.76 J/m² too high on average, most of all on nitrides, SiC and diamond, and their differences were worse than predicting none (1.04 against 0.54 J/m²). The dipole is unchecked. Where two metals' barriers were calculated to differ by 0.65 eV or more, the measured difference was typically a third of that, so a ranking of metals is the calculation's, and may not hold in real contacts. The 25 electron barriers that were calculated at 0.6 eV or less, with 1.5 eV or more for holes, were 0.5 eV too low on average. About a fifth of the library was added after this comparison: most of its magnets, ordered alloys and semimetals, every crystal of over 24 atoms, and those with Pr, Nd or a noble gas. Eleven electron barriers with those metals, seven of them Cr's, were then 0.77 eV off, or 0.43 without Cr on BN, which was 2.2 eV too low. Three more were stopped unfinished.", "properties": {"electron barrier": {"bar": "missed, with an error in a change of substrate of 0.63 eV, against a bar of 0.40 and 1.31 for predicting no change", "least_change_taken_as_resolved": "0.65 eV"}, "hole barrier": {"bar": "missed, with an error in a change of substrate of 0.80 eV, against a bar of 0.40 and 1.71 for predicting no change", "least_change_taken_as_resolved": "0.8 eV"}}, "failed": {"a barrier's change between two metals on one substrate": "an error of 0.44 eV, against a bar of 0.40 and 0.38 for predicting no change", "work of separation": "an error in a change of 1.04 J/m², against a bar of 0.45 and 0.54 for predicting no change"}}, "known_limit": "Against measurements of liquid metals on crystals with a gap, this method's works of separation did worse than predicting no change. They are those of ideal, clean faces, and can be many times the measured ones, above all on diamond, SiC and nitrides.", "warnings": ["Nothing tests how far the two crystals would react in time, or whether this interface could be grown. Other faces, endings or oxygen contents can give very different values."], "caution": "Some of these results are doubtful; see the notes after them.", "substrate": {"formula": "SrIn2P2", "space_group": "P6_3/mmc", "lattice_lengths_A": [4.108, 4.108, 17.88], "face": "(0001)", "cells_in_the_ending": 1, "outer_planes_before_relaxing": "In, P at 1.1 Å", "on_the_relaxed_bare_face": "each element's outermost atom lies at a depth of 0.0 Å for In, 1.6 Å for P and 3.7 Å for Sr", "hse06_gap_eV": 1.0, "r2scan_rvv10_gap_without_spin_orbit_coupling_eV": 0.78, "spin_orbit_coupling_included": true, "bare_ionisation_energy_eV": null, "bare_electron_affinity_eV": null}, "film": {"formula": "NbAs", "space_group": "I4_1md", "lattice_lengths_A": [3.454, 3.454, 11.718], "face": "(001)", "cells_in_the_ending": 1, "outer_planes_before_relaxing": "Nb, As at 1.0 Å, Nb at 2.9 Å", "on_the_relaxed_bare_face": "each element's outermost atom lies at a depth of 0.0 Å for As and 1.0 Å for Nb", "note": "The lattice lengths are the unstrained crystal's, and the bare levels the strained film's.", "bare_work_function_eV": 4.48}, "fit": "6 cells of NbAs(001) on 5 of SrIn₂P₂(0001), with [100] along [1-100], in 73.1 Å² and 123 atoms; the film is strained by +3.0% and −0.9% in the plane and −0.9% along its normal", "values": {"electron_barrier_eV": null, "hole_barrier_eV": null, "work_of_separation_J_per_m2": 1.48, "shortest_distance_across_A": 2.85, "interface_dipole_eV": null}, "standard_errors": {"electron_barrier_eV": null, "hole_barrier_eV": null, "interface_dipole_eV": null}, "definitions": {"electron_barrier_eV": "The substrate's conduction edge less the Fermi level.", "hole_barrier_eV": "The Fermi level less the substrate's valence edge.", "work_of_separation_J_per_m2": "The energy to part the interface into two relaxed slabs, with the film still strained.", "shortest_distance_across_A": "The shortest distance between an atom of the substrate and one of the film.", "interface_dipole_eV": "How far joining raises the film's levels against the substrate's, from where a common vacuum level puts them.", "standard_errors": "Rough allowances for a field in a slab, charge in r²SCAN's bands or a semimetal's gap on the k-mesh. They aren't statistical, and leave out the method's own error."}, "search": ["the learned potential PET-MAD, with D3's dispersion, relaxed 32 placings, and has a work of separation of 2.66 J/m² for the first joined cell, against its own bare slabs", "SrIn₂P₂ ends, before relaxing and in one cell of its face, in In, P at 1.1 Å", "NbAs ends, before relaxing and in one cell of its face, in Nb, As at 1.0 Å, Nb at 2.9 Å"], "other_endings": [], "bonding": "shortest distance across 2.85 Å (As–In, the film's atom first); contacts within 1.17 times their covalent radii and 0.7 Å of both atoms' shortest: As–In 5.5 per nm² at 2.85–3.00 Å, Nb–In 4.1 per nm² at 2.99–3.09 Å", "structure": {"cell_A": [[0.0, 7.115, 0.0], [-10.269, -3.557, 0.0], [0.0, 0.0, 50.4]], "symbols": "In P Sr P In In P Sr P In In P Sr P In In P Sr P In In P Sr P In In P Sr P In In P Sr P In In P Sr P In In P Sr P In In P Sr P In In P Sr P In In P Sr P In In P Sr P In In P Sr P In In P Sr P In As Nb As Nb As Nb As Nb As Nb As Nb As Nb As Nb As Nb As Nb As Nb As Nb As Nb As Nb As Nb As Nb As Nb As Nb As Nb As Nb As Nb As Nb As Nb As Nb", "substrate_atoms": 75, "positions_from_the_learned_potential_A": [[-6.16, 1.19, 7.16], [-8.22, 2.37, 8.38], [-8.21, 0.0, 10.3], [-6.16, 1.19, 12.29], [-8.22, 2.37, 13.42], [-8.22, 2.37, 16.2], [-6.16, 1.19, 17.33], [-8.22, 0.0, 19.28], [-8.22, 2.37, 21.23], [-6.16, 1.19, 22.36], [-6.16, 1.19, 25.14], [-8.22, 2.37, 26.27], [-8.22, 0.05, 28.19], [-6.16, 1.23, 30.18], [-8.21, 2.22, 31.92], [-2.05, 1.19, 7.16], [-4.11, 2.37, 8.38], [-4.11, 0.0, 10.3], [-2.05, 1.19, 12.29], [-4.11, 2.37, 13.42], [-4.11, 2.37, 16.2], [-2.05, 1.19, 17.33], [-4.11, 0.0, 19.28], [-4.11, 2.37, 21.23], [-2.05, 1.19, 22.36], [-2.05, 1.19, 25.14], [-4.11, 2.37, 26.27], [-4.06, 0.03, 28.23], [-2.07, 1.16, 30.21], [-4.12, 2.35, 31.62], [-4.11, 4.74, 7.16], [-6.16, -1.18, 8.38], [-6.16, 3.56, 10.3], [-4.11, 4.74, 12.29], [-6.16, -1.19, 13.42], [-6.16, -1.19, 16.2], [-4.11, 4.74, 17.33], [-6.16, 3.56, 19.28], [-6.16, -1.19, 21.23], [-4.11, 4.74, 22.36], [-4.11, 4.74, 25.14], [-6.16, -1.19, 26.27], [-6.17, 3.51, 28.24], [-4.09, 4.72, 30.21], [-6.15, -1.15, 30.8], [-8.22, -2.37, 7.16], [-0.0, 2.37, 8.38], [-10.27, -3.56, 10.3], [-8.22, -2.37, 12.29], [0.0, 2.37, 13.42], [0.0, 2.37, 16.2], [-8.22, -2.37, 17.33], [0.0, 0.0, 19.28], [0.0, 2.37, 21.23], [-8.22, -2.37, 22.36], [-8.22, -2.37, 25.14], [0.0, 2.37, 26.27], [-10.26, 3.51, 28.23], [-8.21, -2.48, 30.31], [-0.01, 2.41, 30.8], [-0.0, 4.74, 7.16], [-2.05, 5.93, 8.38], [-2.05, 3.56, 10.3], [0.0, 4.74, 12.29], [-2.05, 5.93, 13.42], [-2.05, 5.93, 16.2], [0.0, 4.74, 17.33], [-2.05, 3.56, 19.28], [-2.05, 5.93, 21.23], [0.0, 4.74, 22.36], [0.0, 4.74, 25.14], [-2.05, 5.93, 26.27], [-2.1, 3.58, 28.23], [-0.01, 4.79, 30.18], [-2.05, 5.92, 31.59], [-6.52, 0.27, 43.24], [-4.81, -1.51, 42.31], [-4.8, 0.27, 40.33], [-6.52, -1.51, 39.39], [-4.8, -1.51, 37.44], [-6.52, 0.27, 36.51], [-9.94, 0.27, 33.74], [-1.38, 5.61, 34.72], [-6.52, 3.82, 43.24], [-4.81, 2.05, 42.31], [-4.8, 3.82, 40.33], [-6.52, 2.05, 39.39], [-4.8, 2.05, 37.44], [-6.52, 3.83, 36.51], [-3.09, 3.83, 33.74], [-4.8, 2.05, 34.72], [-9.94, 0.27, 43.24], [-8.23, -1.51, 42.31], [-8.23, 0.27, 40.33], [-9.94, -1.51, 39.39], [-8.23, -1.51, 37.44], [-9.94, 0.27, 36.51], [-6.52, 0.27, 33.74], [-8.23, -1.51, 34.72], [-9.94, -3.29, 43.24], [-8.23, 2.05, 42.31], [-8.23, 3.82, 40.33], [-9.94, 2.05, 39.39], [-8.23, 2.05, 37.44], [-9.94, -3.29, 36.51], [-6.52, 3.83, 33.74], [-8.23, 2.05, 34.72], [-3.1, 3.82, 43.24], [-1.38, 2.05, 42.31], [-1.38, 3.82, 40.33], [-3.09, 2.05, 39.39], [-1.38, 2.05, 37.44], [-3.09, 3.83, 36.51], [-3.09, 0.27, 33.74], [-4.8, -1.51, 34.72], [-3.1, 0.27, 43.24], [-1.38, 5.6, 42.31], [-1.38, 0.27, 40.33], [-3.09, 5.61, 39.39], [-1.38, 5.6, 37.44], [-3.09, 0.27, 36.51], [-9.94, -3.29, 33.74], [-1.38, 2.05, 34.72]], "relaxed_positions_A": [[-6.16, 1.19, 7.16], [-8.22, 2.37, 8.38], [-8.21, 0.0, 10.3], [-6.16, 1.19, 12.29], [-8.22, 2.37, 13.42], [-8.22, 2.37, 16.2], [-6.16, 1.19, 17.33], [-8.22, 0.0, 19.28], [-8.22, 2.37, 21.23], [-6.16, 1.19, 22.36], [-6.16, 1.19, 25.14], [-8.22, 2.37, 26.27], [-8.22, -0.02, 28.18], [-6.2, 1.16, 30.07], [-8.22, 2.27, 31.41], [-2.05, 1.19, 7.16], [-4.11, 2.37, 8.38], [-4.11, 0.0, 10.3], [-2.05, 1.19, 12.29], [-4.11, 2.37, 13.42], [-4.11, 2.37, 16.2], [-2.05, 1.19, 17.33], [-4.11, 0.0, 19.28], [-4.11, 2.37, 21.23], [-2.05, 1.19, 22.36], [-2.05, 1.19, 25.14], [-4.11, 2.37, 26.27], [-4.09, -0.02, 28.24], [-2.11, 1.16, 30.27], [-4.3, 2.3, 31.46], [-4.11, 4.74, 7.16], [-6.16, -1.18, 8.38], [-6.16, 3.56, 10.3], [-4.11, 4.74, 12.29], [-6.16, -1.19, 13.42], [-6.16, -1.19, 16.2], [-4.11, 4.74, 17.33], [-6.16, 3.56, 19.28], [-6.16, -1.19, 21.23], [-4.11, 4.74, 22.36], [-4.11, 4.74, 25.14], [-6.16, -1.19, 26.27], [-6.15, 3.56, 28.24], [-4.05, 4.71, 30.26], [-6.1, -1.19, 31.22], [-8.22, -2.37, 7.16], [0.0, 2.37, 8.38], [-10.27, -3.56, 10.3], [-8.22, -2.37, 12.29], [0.0, 2.37, 13.42], [0.0, 2.37, 16.2], [-8.22, -2.37, 17.33], [0.0, 0.0, 19.28], [0.0, 2.37, 21.23], [-8.22, -2.37, 22.36], [-8.22, -2.37, 25.14], [0.0, 2.37, 26.27], [-10.28, 3.56, 28.24], [-8.21, -2.4, 30.25], [-0.05, 2.37, 31.21], [-0.0, 4.74, 7.16], [-2.05, 5.93, 8.38], [-2.05, 3.56, 10.3], [0.0, 4.74, 12.29], [-2.05, 5.93, 13.42], [-2.05, 5.93, 16.2], [0.0, 4.74, 17.33], [-2.05, 3.56, 19.28], [-2.05, 5.93, 21.23], [0.0, 4.74, 22.36], [0.0, 4.74, 25.14], [-2.05, 5.93, 26.27], [-2.07, 3.54, 28.24], [0.04, 4.72, 30.06], [-1.87, 5.85, 31.46], [-6.51, 0.35, 43.1], [-4.8, -1.43, 42.18], [-4.8, 0.35, 40.2], [-6.51, -1.43, 39.26], [-4.8, -1.43, 37.32], [-6.51, 0.36, 36.39], [-9.95, 0.3, 33.61], [-1.36, 5.67, 34.49], [-6.51, 3.91, 43.1], [-4.8, 2.13, 42.18], [-4.8, 3.91, 40.2], [-6.51, 2.13, 39.26], [-4.8, 2.13, 37.3], [-6.51, 3.91, 36.38], [-3.08, 3.89, 33.68], [-4.83, 2.12, 34.49], [-9.94, 0.35, 43.1], [-8.22, -1.43, 42.18], [-8.22, 0.35, 40.2], [-9.93, -1.43, 39.26], [-8.22, -1.42, 37.32], [-9.92, 0.36, 36.39], [-6.51, 0.3, 33.62], [-8.23, -1.48, 34.62], [-9.94, -3.21, 43.1], [-8.22, 2.13, 42.18], [-8.22, 3.91, 40.2], [-9.93, 2.13, 39.26], [-8.22, 2.13, 37.28], [-9.93, -3.21, 36.37], [-6.51, 3.91, 33.58], [-8.23, 2.1, 34.4], [-3.09, 3.91, 43.1], [-1.38, 2.13, 42.18], [-1.37, 3.91, 40.2], [-3.09, 2.13, 39.26], [-1.37, 2.13, 37.32], [-3.08, 3.92, 36.41], [-3.11, 0.33, 33.68], [-4.79, -1.47, 34.61], [-3.09, 0.35, 43.1], [-1.38, 5.69, 42.18], [-1.37, 0.35, 40.2], [-3.09, 5.69, 39.26], [-1.37, 5.69, 37.3], [-3.09, 0.36, 36.41], [-9.95, -3.21, 33.59], [-1.4, 2.09, 34.61]], "largest_force_eV_per_A": 0.064}, "notes_on_the_results": {"warnings": ["Alone, the slab of SrIn₂P₂ has states deep in its gap, as a face that isn't fully reconstructed does. Its bare levels, the dipole and the work may therefore be far from a real surface's, and so may the line-up where the crystals hardly bond.", "The Fermi level has reached r²SCAN's own valence band, whose carriers hold it back, so the barriers are less sure. The edges are read just behind the relaxed atoms.", "The joined cell has rearranged, moving an atom of Nb in NbAs by 2.1 Å, and another search could end elsewhere.", "Alone, the slab of NbAs has rearranged, moving an atom of Nb by 2.1 Å, much as in the joined cell. Its bare levels are that slab's, and the work is measured against it.", "The new slab is one more start, and not a search of the face's reconstructions, and the second joined cell is one more placing. A lower joined cell would have a higher work, and could have another line-up and dipole. The comparison with measurements had each search's own bare slabs and joined cell, so it doesn't test a work that is found this way."], "why_null": "Values of bare_ionisation_energy_eV, bare_electron_affinity_eV, electron_barrier_eV, hole_barrier_eV and interface_dipole_eV that aren't known to be sound are left out."}, "run_times": ["structure search with the learned potential PET-MAD and D3 (123 atoms): 144 s on 16 vCPUs (Intel Xeon).", "r²SCAN+rVV10 potentials and edges of a bulk crystal in our DFT code (10 atoms): 7 s on 16 vCPUs (Intel Xeon).", "HSE06 band edges of a bulk crystal in our DFT code (10 atoms): 7 s on 16 vCPUs (AMD EPYC).", "r²SCAN+rVV10 relaxation of a slab in our DFT code, 3 runs (48 to 123 atoms): 103 to 701 s each on 16 vCPUs (AMD EPYC, Intel Xeon).", "r²SCAN+rVV10 single point of a slab in our DFT code (123 atoms): 313 s on 60 vCPUs (Intel Xeon).", "r²SCAN+rVV10 single point of a slab in our DFT code, 2 runs (48 to 75 atoms): 65 to 188 s each on 16 vCPUs (Intel Xeon).", "r²SCAN+rVV10 single point of a slab in our DFT code, 3 runs (75 to 123 atoms): 64 to 257 s each on 16 vCPUs (AMD EPYC).", "r²SCAN+rVV10 single point of a slab in our DFT code, 2 runs (48 atoms): 54 to 61 s each on 8 vCPUs (AMD EPYC).", "potentials and band edges of a bulk crystal in our DFT code, in r²SCAN+rVV10 (10 atoms): 4 s on 16 vCPUs (AMD EPYC).", "r²SCAN+rVV10 relaxation of a slab in our DFT code (48 atoms): 53 s on 8 vCPUs (AMD EPYC).", "search of a film's placings with the learned potential PET-MAD and D3 (123 atoms): 60 s on 16 vCPUs (Intel Xeon).", "r²SCAN+rVV10 relaxation of a slab in our DFT code (123 atoms): 462 s on 16 vCPUs (Intel Xeon).", "HSE06 band edges of SrIn₂P₂, at listed points and over the zone, in our DFT code (10 atoms): 15 s on 16 vCPUs (AMD EPYC)."]}